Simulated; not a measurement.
{"formula": "Y2CuIn", "space_group": "P4/mmm", "property": "Bader charges", "method": {"name": "r²SCAN, with Bader's analysis of the density", "program": "our DFT code", "known_error": "In our tests on over 100 crystals, our DFT code's and VASP's mean charges of an element differed by 0.01 e in the median, and by about 0.3 e at most, in perchlorates, where our DFT code's match a calculation with all the electrons."}, "notes": ["A Bader charge is not an oxidation state: in a salt it's usually smaller, and in an alloy it also counts how the atoms share the space.", "Our own script averages the atoms' charges, and gives any maximum of the density on a bond between two like atoms of a non-metal or metalloid to those atoms.", "Electrons between the atoms, as in an electride, count as an atom's unless the density has a maximum there."], "structure": {"cell": {"a": 3.544, "c": 7.546}, "sites": [["Y", "2g", 0, 0, 0.2232], ["Cu", "1c", 0.5, 0.5, 0], ["In", "1d", 0.5, 0.5, 0.5]], "relaxed_in": "r²SCAN", "starting_structure": "a guess, made by putting other elements into a known structure and scaling its cell"}, "values": {"mean_charges_e": {"Y": 1.49, "Cu": -1.58, "In": -1.41}, "mean_basin_volumes_Å3": {"Y": 17.5, "Cu": 25.9, "In": 33.9}}, "ground_state": {"method": "r²SCAN", "program": "our DFT code", "energy_above_hull_meV_per_atom": 46, "magnetic_order": "none"}, "run_times": {"this_property": ["Our DFT code, r²SCAN single point with Bader charges (4 atoms, 2,250 k-points): 23 s on 4 vCPUs (AMD EPYC)."]}}